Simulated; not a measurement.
{"material": "F-43m TaRuSb(110) on F-43m AlSb(110)", "family": "junctions of semiconductors and insulators", "design": {"substrate": "AlSb", "film": "TaRuSb", "fit": 1}, "method": "One abrupt interface between two stoichiometric slabs in vacuum, at 0 K, with the film strained to the substrate. Indices are on the axes of each space group's standard setting. Each crystal was relaxed beforehand in r²SCAN+rVV10 in VASP. The learned potential PET-MAD ranked its faces and endings, and with D3 chose the arrangement, and but for magnetic metals and some other magnets set the film's thinning and inner displacements and each slab's far face, which DFT holds as they are. r²SCAN+rVV10 in our DFT code (PAW, 480 eV, dipole correction) relaxed up to 6 Å on each side of the interface, and the same atoms of each slab alone, for up to three pairs of endings. The values are those of the pair with the highest work of separation less the cost of its two cuts, which is the potential's less what the bare slabs gain in DFT. Band edges are those of the unstrained bulk crystals in HSE06, plus any spin–orbit shift from r²SCAN in VASP, lined up by the atoms' potentials in each slab's middle, and followed to the interface along any field there.", "check_against_measurements": {"summary": "The valence offsets were compared with published measurements on 103 pairs, whatever face was measured, and the conduction offsets on 40, many of them derived from measured gaps. They were 0.91 and 0.93 eV off (root mean square). Half of the valence offsets were within 0.38 eV, but 19 missed by over 1 eV, and the worst by 3.9 eV. Sorted afterwards, those with a face that is said to be made neutral by a partly filled plane, or with a warning of a field, did no better than predicting no change, and those with a gap of over 6 eV were about 1.2 eV off. The work and the dipole are unchecked. About a fifth of the library was added after this comparison: most of its magnets, ordered alloys and semimetals, every crystal of over 24 atoms, and those with Pr, Nd or a noble gas.", "properties": {"valence offset": {"bar": "missed, with a mean error in a change of 0.92 eV, against a bar of 0.35 and 1.76 for predicting no change", "least_change_taken_as_resolved": "0.95 eV"}, "conduction offset": {"bar": "missed, with a mean error in a change of 0.70 eV, against a bar of 0.35 and 1.42 for predicting no change", "least_change_taken_as_resolved": "0.95 eV"}}}, "known_limit": "Our DFT code often warns that a k-mesh, which is shifted off Γ, lacks the crystal's symmetry. For 107 bulk crystals with that warning, the HSE06 gaps were within 0.1 eV of VASP's. Its effect on the slabs is untested.", "warnings": ["Nothing tests how far the two crystals would react in time, or whether this interface could be grown. Other faces, endings or oxygen contents can give very different values."], "caution": "Some of these results are doubtful; see the notes after them.", "substrate": {"formula": "AlSb", "space_group": "F-43m", "lattice_lengths_A": [6.165, 6.165, 6.165], "face": "(110)", "cells_in_the_ending": 1, "outer_planes_before_relaxing": "AlSb, AlSb at 2.2 Å", "on_the_relaxed_bare_face": "each element's outermost atom lies at a depth of 0.0 Å for Sb and 0.8 Å for Al", "hse06_gap_eV": 1.55, "r2scan_rvv10_gap_without_spin_orbit_coupling_eV": 1.45, "spin_orbit_coupling_included": true, "bare_ionisation_energy_eV": 5.07, "bare_electron_affinity_eV": 3.51}, "film": {"formula": "TaRuSb", "space_group": "F-43m", "lattice_lengths_A": [6.141, 6.141, 6.141], "face": "(110)", "cells_in_the_ending": 1, "outer_planes_before_relaxing": "TaRuSb, TaRuSb at 2.2 Å", "on_the_relaxed_bare_face": "each element's outermost atom lies at a depth of 0.0 Å for Sb, 0.3 Å for Ru and 0.4 Å for Ta", "note": "The lattice lengths are the unstrained crystal's, and the bare levels the strained film's.", "hse06_gap_eV": 1.25, "r2scan_rvv10_gap_without_spin_orbit_coupling_eV": 0.86, "spin_orbit_coupling_included": true, "bare_ionisation_energy_eV": 4.77, "bare_electron_affinity_eV": 3.53}, "fit": "1 cell of TaRuSb(110) on 1 of AlSb(110), with [1-10] along [1-10], in 26.9 Å² and 55 atoms; the film is strained by +0.4% and +0.4% in the plane and −0.4% along its normal", "values": {"valence_offset_eV": 0.49, "conduction_offset_eV": 0.18, "work_of_separation_J_per_m2": 2.29, "shortest_distance_across_A": 2.67, "interface_dipole_eV": 0.2, "alignment": "staggered (type II), with the lower conduction edge in AlSb and the higher valence edge in TaRuSb"}, "standard_errors": {}, "definitions": {"valence_offset_eV": "The film's valence edge less the substrate's.", "conduction_offset_eV": "The film's conduction edge less the substrate's.", "work_of_separation_J_per_m2": "The energy to part the interface into two relaxed slabs, with the film still strained.", "shortest_distance_across_A": "The shortest distance between an atom of the substrate and one of the film.", "interface_dipole_eV": "How far joining raises the film's levels against the substrate's, from where a common vacuum level puts them."}, "search": ["the learned potential PET-MAD, with D3's dispersion, relaxed 32 placings, and has a work of separation of 2.32 J/m² for this one", "AlSb ends, before relaxing and in one cell of its face, in AlSb, AlSb at 2.2 Å", "TaRuSb ends, before relaxing and in one cell of its face, in TaRuSb, TaRuSb at 2.2 Å"], "other_endings": [], "bonding": "shortest distance across 2.67 Å (Ru–Sb, the film's atom first); contacts within 1.17 times their covalent radii and 0.7 Å of both atoms' shortest: Ru–Sb 3.7 per nm² at 2.67 Å, Sb–Al 3.7 per nm² at 2.70 Å, Ta–Al 3.7 per nm² at 2.79 Å, Ta–Sb 7.4 per nm² at 3.06 Å", "structure": {"cell_A": [[4.359, 0.0, 0.0], [0.0, 6.165, 0.0], [0.0, 0.0, 60.48]], "symbols": "Al Sb Al Sb Al Sb Al Sb Al Sb Al Sb Al Sb Al Sb Al Sb Al Sb Al Sb Ta Ru Sb Ta Ru Sb Ta Ru Sb Ta Ru Sb Ta Ru Sb Ta Ru Sb Ta Ru Sb Ta Ru Sb Ta Ru Sb Ta Ru Sb Ta Ru Sb", "substrate_atoms": 22, "positions_from_the_learned_potential_A": [[4.35, 0.49, 8.08], [2.18, 1.73, 7.27], [2.18, 3.06, 9.59], [0.0, 4.61, 9.73], [4.36, 0.02, 11.89], [2.18, 1.57, 11.85], [2.18, 3.08, 14.05], [0.0, 4.62, 14.05], [0.0, 0.0, 16.23], [2.18, 1.54, 16.23], [2.18, 3.08, 18.41], [0.0, 4.62, 18.41], [0.0, 0.0, 20.59], [2.18, 1.54, 20.59], [2.18, 3.08, 22.77], [0.0, 4.62, 22.77], [4.35, 0.01, 24.92], [2.17, 1.54, 24.95], [2.17, 3.07, 27.11], [4.35, 4.59, 27.07], [4.35, 6.1, 29.22], [2.17, 1.6, 29.33], [4.34, 1.45, 52.92], [2.16, 2.95, 52.91], [4.33, 4.63, 53.21], [2.16, 4.52, 50.96], [4.34, 6.12, 50.88], [2.16, 1.42, 50.83], [4.34, 1.46, 48.71], [2.16, 2.99, 48.72], [4.34, 4.53, 48.75], [2.16, 4.54, 46.58], [4.34, 6.08, 46.58], [2.16, 1.44, 46.57], [4.34, 1.45, 44.42], [2.16, 2.99, 44.41], [4.34, 4.53, 44.41], [2.16, 4.54, 42.25], [4.34, 6.08, 42.25], [2.16, 1.44, 42.25], [4.34, 1.45, 40.09], [2.16, 2.99, 40.09], [4.34, 4.53, 40.08], [2.16, 4.54, 37.92], [4.34, 6.08, 37.92], [2.16, 1.44, 37.92], [4.34, 1.46, 35.78], [2.16, 3.0, 35.79], [4.34, 4.53, 35.76], [2.16, 4.55, 33.62], [4.34, 6.1, 33.63], [2.16, 1.43, 33.66], [4.34, 1.51, 31.49], [2.16, 2.98, 31.59], [4.34, 4.56, 31.44]], "relaxed_positions_A": [[4.35, 0.49, 8.08], [2.18, 1.73, 7.27], [2.18, 3.06, 9.59], [0.0, 4.61, 9.73], [4.36, 0.02, 11.89], [2.18, 1.57, 11.85], [2.18, 3.08, 14.05], [0.0, 4.62, 14.05], [0.0, 0.0, 16.23], [2.18, 1.54, 16.23], [2.18, 3.08, 18.41], [0.0, 4.62, 18.41], [0.0, 0.0, 20.59], [2.18, 1.54, 20.59], [2.18, 3.08, 22.77], [0.0, 4.62, 22.77], [4.35, 0.0, 24.93], [2.17, 1.54, 24.94], [2.17, 3.04, 27.14], [4.35, 4.57, 27.07], [4.35, 6.06, 29.23], [2.17, 1.58, 29.36], [4.34, 1.51, 52.98], [2.16, 3.01, 52.97], [4.34, 4.69, 53.28], [2.16, 4.58, 51.02], [4.34, 6.18, 50.95], [2.16, 1.49, 50.89], [4.34, 1.52, 48.77], [2.16, 3.05, 48.78], [4.34, 4.59, 48.81], [2.16, 4.6, 46.64], [4.34, 6.14, 46.64], [2.16, 1.51, 46.64], [4.34, 1.51, 44.48], [2.16, 3.06, 44.47], [4.34, 4.59, 44.47], [2.16, 4.6, 42.31], [4.34, 6.14, 42.31], [2.16, 1.51, 42.31], [4.34, 1.51, 40.15], [2.16, 3.06, 40.15], [4.34, 4.59, 40.15], [2.16, 4.6, 37.99], [4.34, 6.14, 37.98], [2.16, 1.51, 37.98], [4.34, 1.52, 35.83], [2.16, 3.06, 35.83], [4.34, 4.59, 35.82], [2.16, 4.59, 33.64], [4.34, 6.15, 33.65], [2.16, 1.48, 33.71], [4.34, 1.5, 31.51], [2.16, 2.99, 31.62], [4.34, 4.57, 31.48]], "largest_force_eV_per_A": 0.047}, "notes_on_the_results": {"warnings": ["Alone, the slab of TaRuSb has states deep in its gap, as a face that isn't fully reconstructed does. Its bare levels, the dipole and the work may therefore be far from a real surface's, and so may the line-up where the crystals hardly bond."]}, "run_times": ["structure search with the learned potential PET-MAD and D3 (55 atoms): 99 s on 16 vCPUs (AMD EPYC).", "r²SCAN+rVV10 potentials and edges of a bulk crystal in our DFT code, 2 runs (2 to 3 atoms): 5 to 8 s each on 16 vCPUs (AMD EPYC).", "HSE06 band edges of a bulk crystal in our DFT code, 2 runs (2 to 3 atoms): 8 to 15 s each on 16 vCPUs (AMD EPYC).", "r²SCAN+rVV10 relaxation of a slab in our DFT code, 3 runs (22 to 55 atoms): 21 to 106 s each on 16 vCPUs (AMD EPYC, Intel Xeon).", "r²SCAN+rVV10 single point of a slab in our DFT code, 3 runs (22 to 55 atoms): 24 to 101 s each on 16 vCPUs (Intel Xeon)."]}